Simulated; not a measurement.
{"series": "Defects between the sites in 4H-SiC, at the charge +3", "what_changes": "the guest", "about": "These values are gathered from the members' own records, and the series may have further members that aren't given here. A pair of members is compared in the methods that have both. The methods disagree on it if two put it in opposite orders, each by more than any stated margin, and it's otherwise too close to tell if one is within that margin. Signs are counted likewise. A percentage is null where the mean size is within the margin. Agreement between methods doesn't show that they're right.", "quantities": [{"quantity": "the relaxation volume with the Fermi level tied to the conduction band's edge, in Å³", "methods_and_checks": ["Plane-wave PAW DFT, from supercells' stresses, with each method on its own lattice. Against measurements, and as a share of their mean size, HSE06 missed the volumes of 12 dopants in Si, Ge, GaAs and diamond by 20% on average, the pressure shifts of 16 levels in Si, Ge, GaAs and InP by 19%, and the traceless dipoles of 6 defects in Si and diamond by 26%, with every clear sign right. Most of those levels' shifts are largely the band's own. No other host was checked, and so no oxide or nitride."], "members": [{"member": "an interstitial B", "HSE06": 2.6, "DD-r²SCAN": 3.0, "r²SCAN": 3.1}, {"member": "an interstitial Ta", "HSE06": 19.1, "DD-r²SCAN": 19.6, "r²SCAN": 19.8}], "agreement": {"margin": 0.7, "all methods": {"on_each_member's_sign": {"agree": 2, "disagree": 0}, "on_each_pair's_order": {"agree": 1, "disagree": 0}}, "DD-r²SCAN against HSE06": {"on_each_member's_sign": {"agree": 2, "disagree": 0}, "on_each_pair's_order": {"agree": 1, "disagree": 0}, "mean_difference": 0.45, "mean_absolute_difference_as_percent_of_the_mean_size": 4.1, "mean_absolute_difference_in_changes_between_members_as_percent_of_their_mean_size": 0.6}, "r²SCAN against HSE06": {"on_each_member's_sign": {"agree": 2, "disagree": 0}, "on_each_pair's_order": {"agree": 1, "disagree": 0}, "mean_difference": 0.6, "mean_absolute_difference_as_percent_of_the_mean_size": 5.5, "mean_absolute_difference_in_changes_between_members_as_percent_of_their_mean_size": 1.2}}}]}